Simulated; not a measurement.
{"formula": "MgSnTeO6", "space_group": "P321", "property": "orbital make-up of the electronic states", "method": {"name": "r²SCAN, with Löwdin's projections of the states", "program": "our DFT code", "known_error": "In our tests on 61 crystals, our DFT code and VASP agreed within 0.05 eV on a centre and 1 point on a share nine times in ten, but another choice of orbitals often changes a share by 10 to 60% of itself, and typically moves a centre by 0.1 eV, or by 0.3 for an early metal's d and 0.7 for a metal's p."}, "notes": ["Our DFT code projects the states on free atoms' orbitals, made orthogonal by Löwdin's method, and our own script averages over energy, so counts and shares are approximate.", "A shell's centre is the mean energy of the middle 80% of its filled states, over all its element's atoms, and its marks are the means around their 10% and 90% points. Its count includes its share of the bonds, so a formally empty shell has one too.", "What a shell has below the lowest energy that is counted, as in the 2s bands of N, O and F, is left out, so its count can be short.", "Energies are from the valence-band top, and states are counted down to −12 eV, or −17 for Sn 5s and Te 5s. A shell may have gaps between its marks, so its centre is a mean and needn't be a level. Weight in a distant band can pull a mark far out, and the centre too.", "The shares of the highest filled and the lowest empty state are means over any states that are degenerate with them. Those within 0.3 eV can differ, since a flatter band nearby can outweigh that state.", "The rest of the states lies in shells that aren't named, such as most elements' outer s, or in no orbital, as between the atoms. Most metals' empty p shells aren't projected on, so their neighbours' counts and shares take in part of that weight.", "These states are calculated without spin–orbit coupling, which would split Sn 5p and Te 5p.", "The remaining notes are on the crystal's structure and ground state.", "The gap in r²SCAN is typically 20 to 30% too narrow, by our tests."], "structure": {"cell": {"a": 8.748, "c": 4.696}, "sites": [["Mg", "3e", 0.3669, 0, 0], ["Sn", "3f", 0.6979, 0, 0.5], ["Te", "1a", 0, 0, 0], ["Te", "2d", "1/3", "2/3", 0.4879], ["O", "6g", 0.0937, 0.2105, 0.2246], ["O", "6g", 0.1227, 0.5845, 0.2639], ["O", "6g", 0.2211, 0.454, 0.7173]], "relaxed_in": "r²SCAN", "starting_structure": "a guess, made by putting other elements into another crystal's structure, and relaxing or resizing it with learned potentials"}, "values": {"filled_shells": {"Sn 5s": {"electrons_per_atom": 0.6, "centre_eV": -6.4, "lower_mark_eV": -9.0, "upper_mark_eV": -4.6}, "Sn 5p": {"electrons_per_atom": 0.9, "centre_eV": -3.88, "lower_mark_eV": -6.0, "upper_mark_eV": -2.1}, "Te 5s": {"electrons_per_atom": 0.7, "centre_eV": -9.24, "lower_mark_eV": -9.9, "upper_mark_eV": -8.2}, "Te 5p": {"electrons_per_atom": 1.2, "centre_eV": -5.06, "lower_mark_eV": -6.2, "upper_mark_eV": -3.3}, "O 2p": {"electrons_per_atom": 5.1, "centre_eV": -2.27, "lower_mark_eV": -5.6, "upper_mark_eV": -0.4}}, "shares_within_0.3_eV_of_the_valence_band_top_percent": {"O 2p": 98, "the rest": 1}, "shares_within_0.3_eV_of_the_conduction_band_bottom_percent": {"O 2p": 25, "Sn 5s": 20, "Te 5s": 18, "Sn 5p": 1, "the rest": 36}, "shares_of_the_highest_filled_state_percent": {"O 2p": 99, "the rest": 1}, "shares_of_the_lowest_empty_state_percent": {"O 2p": 21, "Sn 5s": 21, "Te 5s": 18, "Sn 5p": 1, "the rest": 39}}, "ground_state": {"method": "r²SCAN", "program": "our DFT code", "energy_above_hull_meV_per_atom": 0, "magnetic_order": "none"}, "run_times": {"this_property": ["Our DFT code, r²SCAN single point with density of states (27 atoms, 96 k-points, 768-point k-mesh for the density of states): 63 s on 16 vCPUs (AMD EPYC)."]}}